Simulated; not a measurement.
{"series": "Ordered monolayers: R = octadecyl; bare rutile TiO₂(110); 5.23 molecules per nm²", "what_changes": "the head", "about": "These values are gathered from the members' own records, and the series may have further members that aren't given here. A pair of members is compared in the methods that have both. The methods disagree on it if two put it in opposite orders, each by more than any stated margin, and it's otherwise too close to tell if one is within that margin. Signs are counted likewise. A percentage is null where the mean size is within the margin. Agreement between methods doesn't show that they're right.", "quantities": [{"quantity": "the energy of the equation, per molecule, in eV", "methods_and_checks": ["Plane-wave PAW DFT in VASP 6.6.1, at 0 K with no vibrations. rev-vdW-DF2 relaxed the structures, and r²SCAN+rVV10, optB88-vdW and BEEF-vdW are single points on those. These calculations missed our marks against measured monolayers, as their changes of work function are off by 69 to 87%, mostly too negative, and their energies are unchecked. A second, harder search of 55 random layers found a packing over 0.1 eV lower for 3 of them, by up to 0.3 eV (16%). It moved their changes of work function, which depend strongly on the packing, by about 0.14 eV (12%) on average, and by up to 1.6 eV."], "members": [{"member": "R–COOH → RCOO* + H*", "note": "Not every molecule has a bond to the face, going by distances. Protons moved as it relaxed. In each cell the molecules have given 1 to the face, where by the equation they give 2. The values are of the relaxed structure.", "rev-vdW-DF2": -2.8, "r²SCAN+rVV10": -2.92, "optB88-vdW": -3.54, "BEEF-vdW": -2.1}, {"member": "R–NH₂ → RNH₂*", "note": "Not every molecule has a bond to the face, going by distances.", "rev-vdW-DF2": -2.42, "r²SCAN+rVV10": -2.51, "optB88-vdW": -3.13, "BEEF-vdW": -1.8}, {"member": "R–OH → RO* + H*", "note": "Not every molecule has a bond to the face, going by distances. Protons moved as it relaxed. In each cell the molecules have given 1 to the face, where by the equation they give 2. The values are of the relaxed structure.", "rev-vdW-DF2": -2.3, "r²SCAN+rVV10": -2.36, "optB88-vdW": -2.97, "BEEF-vdW": -1.86}, {"member": "R–PO(OH)₂ → RPO₃H* + H*", "note": "Not every molecule has a bond to the face, going by distances. Protons moved as it relaxed. In each cell the molecules have given 1 to the face, where by the equation they give 2. The values are of the relaxed structure.", "rev-vdW-DF2": -3.27, "r²SCAN+rVV10": -3.5, "optB88-vdW": -4.06, "BEEF-vdW": -2.32}, {"member": "R–SH → RS* + H*", "note": "Not every molecule has a bond to the face, going by distances. Protons moved as it relaxed. In each cell the molecules have given 1 to the face, where by the equation they give 2. The values are of the relaxed structure.", "rev-vdW-DF2": -2.08, "r²SCAN+rVV10": -2.14, "optB88-vdW": -2.78, "BEEF-vdW": -1.47}, {"member": "R–SO₃H → RSO₃* + H*", "note": "Not every molecule has a bond to the face, going by distances. Protons moved as it relaxed. In each cell the molecules have given 1 to the face, where by the equation they give 2. The values are of the relaxed structure.", "rev-vdW-DF2": -2.93, "r²SCAN+rVV10": -3.14, "optB88-vdW": -3.72, "BEEF-vdW": -2.17}], "agreement": {"margin": 0.1, "all methods": {"on_each_member's_sign": {"agree": 6, "disagree": 0}, "on_each_pair's_order": {"agree": 13, "disagree": 0, "too_close_to_tell": 2}}, "r²SCAN+rVV10 against rev-vdW-DF2": {"on_each_member's_sign": {"agree": 6, "disagree": 0}, "on_each_pair's_order": {"agree": 15, "disagree": 0}, "mean_difference": -0.128, "mean_absolute_difference_as_percent_of_the_mean_size": 4.9, "mean_absolute_difference_in_changes_between_members_as_percent_of_their_mean_size": 16.2}, "optB88-vdW against rev-vdW-DF2": {"on_each_member's_sign": {"agree": 6, "disagree": 0}, "on_each_pair's_order": {"agree": 15, "disagree": 0}, "mean_difference": -0.733, "mean_absolute_difference_as_percent_of_the_mean_size": 27.8, "mean_absolute_difference_in_changes_between_members_as_percent_of_their_mean_size": 10.9}, "BEEF-vdW against rev-vdW-DF2": {"on_each_member's_sign": {"agree": 6, "disagree": 0}, "on_each_pair's_order": {"agree": 13, "disagree": 0, "too_close_to_tell": 2}, "mean_difference": 0.68, "mean_absolute_difference_as_percent_of_the_mean_size": 25.8, "mean_absolute_difference_in_changes_between_members_as_percent_of_their_mean_size": 37.5}}}, {"quantity": "the change of work function, in eV", "methods_and_checks": ["Plane-wave PAW DFT in VASP 6.6.1, at 0 K with no vibrations. rev-vdW-DF2 relaxed the structures, and r²SCAN+rVV10, optB88-vdW and BEEF-vdW are single points on those. These calculations missed our marks against measured monolayers, as their changes of work function are off by 69 to 87%, mostly too negative, and their energies are unchecked. A second, harder search of 55 random layers found a packing over 0.1 eV lower for 3 of them, by up to 0.3 eV (16%). It moved their changes of work function, which depend strongly on the packing, by about 0.14 eV (12%) on average, and by up to 1.6 eV."], "members": [{"member": "R–COOH → RCOO* + H*", "note": "Not every molecule has a bond to the face, going by distances. Protons moved as it relaxed. In each cell the molecules have given 1 to the face, where by the equation they give 2. The values are of the relaxed structure.", "rev-vdW-DF2": -2.1, "r²SCAN+rVV10": -2.14, "optB88-vdW": -2.09, "BEEF-vdW": -2.01}, {"member": "R–NH₂ → RNH₂*", "note": "Not every molecule has a bond to the face, going by distances.", "rev-vdW-DF2": -1.66, "r²SCAN+rVV10": -1.67, "optB88-vdW": -1.66, "BEEF-vdW": -1.62}, {"member": "R–OH → RO* + H*", "note": "Not every molecule has a bond to the face, going by distances. Protons moved as it relaxed. In each cell the molecules have given 1 to the face, where by the equation they give 2. The values are of the relaxed structure.", "rev-vdW-DF2": -1.64, "r²SCAN+rVV10": -1.62, "optB88-vdW": -1.64, "BEEF-vdW": -1.57}, {"member": "R–PO(OH)₂ → RPO₃H* + H*", "note": "Not every molecule has a bond to the face, going by distances. Protons moved as it relaxed. In each cell the molecules have given 1 to the face, where by the equation they give 2. The values are of the relaxed structure.", "rev-vdW-DF2": -1.6, "r²SCAN+rVV10": -1.6, "optB88-vdW": -1.6, "BEEF-vdW": -1.54}, {"member": "R–SH → RS* + H*", "note": "Not every molecule has a bond to the face, going by distances. Protons moved as it relaxed. In each cell the molecules have given 1 to the face, where by the equation they give 2. The values are of the relaxed structure.", "rev-vdW-DF2": -0.92, "r²SCAN+rVV10": -0.86, "optB88-vdW": -0.92, "BEEF-vdW": -0.85}, {"member": "R–SO₃H → RSO₃* + H*", "note": "Not every molecule has a bond to the face, going by distances. Protons moved as it relaxed. In each cell the molecules have given 1 to the face, where by the equation they give 2. The values are of the relaxed structure.", "rev-vdW-DF2": -0.99, "r²SCAN+rVV10": -0.99, "optB88-vdW": -0.99, "BEEF-vdW": -0.91}], "agreement": {"margin": 0.3, "all methods": {"on_each_member's_sign": {"agree": 6, "disagree": 0}, "on_each_pair's_order": {"agree": 11, "disagree": 0, "too_close_to_tell": 4}}, "r²SCAN+rVV10 against rev-vdW-DF2": {"on_each_member's_sign": {"agree": 6, "disagree": 0}, "on_each_pair's_order": {"agree": 11, "disagree": 0, "too_close_to_tell": 4}, "mean_difference": 0.005, "mean_absolute_difference_as_percent_of_the_mean_size": 1.5, "mean_absolute_difference_in_changes_between_members_as_percent_of_their_mean_size": 7.4}, "optB88-vdW against rev-vdW-DF2": {"on_each_member's_sign": {"agree": 6, "disagree": 0}, "on_each_pair's_order": {"agree": 11, "disagree": 0, "too_close_to_tell": 4}, "mean_difference": 0.00167, "mean_absolute_difference_as_percent_of_the_mean_size": 0.1, "mean_absolute_difference_in_changes_between_members_as_percent_of_their_mean_size": 0.6}, "BEEF-vdW against rev-vdW-DF2": {"on_each_member's_sign": {"agree": 6, "disagree": 0}, "on_each_pair's_order": {"agree": 11, "disagree": 0, "too_close_to_tell": 4}, "mean_difference": 0.0683, "mean_absolute_difference_as_percent_of_the_mean_size": 4.6, "mean_absolute_difference_in_changes_between_members_as_percent_of_their_mean_size": 3.9}}}]}